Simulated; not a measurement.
{"material": "P6₃/mmc BaAgP(0001) on P-3m1 CaCd₂As₂(0001)", "family": "junctions of semiconductors and insulators", "design": {"substrate": "CaCd2As2", "film": "BaAgP", "fit": 1}, "method": "One abrupt interface between two stoichiometric slabs in vacuum, at 0 K, with the film strained to the substrate. Indices are on the axes of each space group's standard setting. Each crystal was relaxed beforehand in r²SCAN+rVV10 in VASP. The learned potential PET-MAD ranked its faces and endings, and with D3 chose the arrangement, and but for magnetic metals and some other magnets set the film's thinning and inner displacements and each slab's far face, which DFT holds as they are. r²SCAN+rVV10 in our DFT code (PAW, 480 eV, dipole correction) relaxed up to 6 Å on each side of the interface, and the same atoms of each slab alone, for up to three pairs of endings. The values are those of the pair with the highest work of separation less the cost of its two cuts, which is the potential's less what the bare slabs gain in DFT. Band edges are those of the unstrained bulk crystals in HSE06, plus any spin–orbit shift from r²SCAN in VASP, lined up by the atoms' potentials in each slab's middle, and followed to the interface along any field there.", "check_against_measurements": {"summary": "The valence offsets were compared with published measurements on 103 pairs, whatever face was measured, and the conduction offsets on 40, many of them derived from measured gaps. They were 0.91 and 0.93 eV off (root mean square). Half of the valence offsets were within 0.38 eV, but 19 missed by over 1 eV, and the worst by 3.9 eV. Sorted afterwards, those with a face that is said to be made neutral by a partly filled plane, or with a warning of a field, did no better than predicting no change, and those with a gap of over 6 eV were about 1.2 eV off. The work and the dipole are unchecked. About a fifth of the library was added after this comparison: most of its magnets, ordered alloys and semimetals, every crystal of over 24 atoms, and those with Pr, Nd or a noble gas.", "properties": {"valence offset": {"bar": "missed, with a mean error in a change of 0.92 eV, against a bar of 0.35 and 1.76 for predicting no change", "least_change_taken_as_resolved": "0.95 eV"}, "conduction offset": {"bar": "missed, with a mean error in a change of 0.70 eV, against a bar of 0.35 and 1.42 for predicting no change", "least_change_taken_as_resolved": "0.95 eV"}}}, "warnings": ["Nothing tests how far the two crystals would react in time, or whether this interface could be grown. Other faces, endings or oxygen contents can give very different values."], "caution": "Some of these results are doubtful; see the notes after them.", "substrate": {"formula": "CaCd2As2", "space_group": "P-3m1", "lattice_lengths_A": [4.398, 4.398, 7.155], "face": "(0001)", "cells_in_the_ending": 1, "outer_planes_before_relaxing": "Cd, As at 0.9 Å, Ca at 2.6 Å", "on_the_relaxed_bare_face": "each element's outermost atom lies at a depth of 0.0 Å for Cd, 0.6 Å for As and 2.4 Å for Ca", "hse06_gap_eV": 0.91, "r2scan_rvv10_gap_without_spin_orbit_coupling_eV": 0.77, "spin_orbit_coupling_included": true, "bare_ionisation_energy_eV": 4.22, "bare_electron_affinity_eV": 3.32}, "film": {"formula": "BaAgP", "space_group": "P6_3/mmc", "lattice_lengths_A": [4.484, 4.484, 8.865], "face": "(0001)", "cells_in_the_ending": 2, "outer_planes_before_relaxing": "Ba, Ag₂P₂ at 2.2 Å", "on_the_relaxed_bare_face": "each element's outermost atom lies at a depth of 0.0 Å for Ba, 1.7 Å for P and 1.7 Å for Ag", "note": "The lattice lengths are the unstrained crystal's, and the bare levels the strained film's.", "hse06_gap_eV": 0.73, "r2scan_rvv10_gap_without_spin_orbit_coupling_eV": 0.39, "spin_orbit_coupling_included": true, "bare_ionisation_energy_eV": 1.76, "bare_electron_affinity_eV": 1.03}, "fit": "2 cells of BaAgP(0001) on 2 of CaCd₂As₂(0001), with [11-20] along [11-20], in 33.5 Å² and 70 atoms; the film is strained by −1.9% and −1.9% in the plane and +1.8% along its normal", "values": {"valence_offset_eV": 1.04, "conduction_offset_eV": 0.87, "work_of_separation_J_per_m2": 0.98, "shortest_distance_across_A": 2.61, "interface_dipole_eV": -1.42, "alignment": "a broken gap (type III), with the lower conduction edge in CaCd₂As₂ and the higher valence edge in BaAgP"}, "standard_errors": {"valence_offset_eV": 0.2, "conduction_offset_eV": 0.2, "interface_dipole_eV": 0.2}, "definitions": {"valence_offset_eV": "The film's valence edge less the substrate's.", "conduction_offset_eV": "The film's conduction edge less the substrate's.", "work_of_separation_J_per_m2": "The energy to part the interface into two relaxed slabs, with the film still strained.", "shortest_distance_across_A": "The shortest distance between an atom of the substrate and one of the film.", "interface_dipole_eV": "How far joining raises the film's levels against the substrate's, from where a common vacuum level puts them.", "standard_errors": "Rough allowances for tied endings, a field in a slab, charge in r²SCAN's bands or a semimetal's gap on the k-mesh. They aren't statistical, and leave out the method's own error."}, "search": ["the learned potential PET-MAD, with D3's dispersion, relaxed 32 placings, and has a work of separation of 1.07 J/m² for this one", "CaCd₂As₂ ends, before relaxing and in one cell of its face, in Cd, As at 0.9 Å, Ca at 2.6 Å", "BaAgP(0001) is made neutral by a partly filled outer plane, and ends, before relaxing and in 2 cells of its face, in Ba, Ag₂P₂ at 2.2 Å"], "other_endings": [], "bonding": "shortest distance across 2.61 Å (P–Cd, the film's atom first); contacts within 1.17 times their covalent radii and 0.7 Å of both atoms' shortest: P–Cd 3.0 per nm² at 2.61 Å, Ag–Cd 3.0 per nm² at 3.22 Å, Ba–As 9.0 per nm² at 3.41–3.53 Å, Ba–Cd 6.0 per nm² at 3.45 Å", "structure": {"cell_A": [[4.398, 0.0, 0.0], [0.0, 7.617, 0.0], [0.0, 0.0, 64.0]], "symbols": "Cd As Ca As Cd Cd As Ca As Cd Cd As Ca As Cd Cd As Ca As Cd Cd As Ca As Cd Cd As Ca As Cd Cd As Ca As Cd Cd As Ca As Cd Ba Ag P Ag P Ba Ba Ag P Ag P Ba Ba Ag P Ag P Ba Ba Ag P Ag P Ba Ba Ag P Ag P Ba", "substrate_atoms": 40, "positions_from_the_learned_potential_A": [[2.2, 1.27, 7.14], [4.39, 2.54, 7.71], [0.0, 0.0, 9.51], [2.2, 1.27, 11.19], [0.0, 2.54, 12.1], [2.2, 1.27, 14.01], [0.0, 2.54, 14.95], [0.0, 0.0, 16.63], [2.2, 1.27, 18.32], [0.0, 2.54, 19.26], [2.2, 1.27, 21.16], [0.0, 2.54, 22.1], [0.0, 0.0, 23.79], [2.2, 1.27, 25.48], [0.0, 2.54, 26.41], [2.2, 1.27, 28.32], [4.39, 2.56, 29.17], [4.39, 0.26, 30.89], [2.19, 1.22, 32.91], [4.37, 2.85, 34.32], [4.4, 5.08, 7.14], [2.19, 6.35, 7.71], [2.2, 3.81, 9.51], [4.4, 5.08, 11.19], [2.2, 6.35, 12.1], [0.0, 5.08, 14.01], [2.2, 6.35, 14.95], [2.2, 3.81, 16.63], [0.0, 5.08, 18.32], [2.2, 6.35, 19.26], [0.0, 5.08, 21.16], [2.2, 6.35, 22.1], [2.2, 3.81, 23.79], [0.0, 5.08, 25.48], [2.2, 6.35, 26.41], [0.0, 5.08, 28.32], [2.19, 6.34, 29.34], [2.19, 3.5, 30.95], [4.39, 4.81, 32.58], [2.2, 6.24, 32.42], [2.19, 3.66, 56.86], [4.39, 4.93, 54.91], [4.39, 2.29, 55.14], [2.19, 0.88, 55.18], [2.19, 6.06, 54.74], [2.19, 3.51, 52.72], [4.39, 7.41, 52.74], [4.39, 2.28, 50.48], [4.39, 4.82, 50.48], [2.19, 6.09, 50.48], [2.19, 1.01, 50.48], [2.19, 3.55, 48.22], [4.39, 7.36, 48.22], [4.39, 4.82, 45.96], [4.39, 2.28, 45.96], [2.19, 1.01, 45.96], [2.19, 6.09, 45.96], [2.19, 3.55, 43.71], [4.39, 7.36, 43.71], [4.39, 2.28, 41.45], [4.39, 4.82, 41.45], [2.19, 6.09, 41.45], [2.19, 1.01, 41.45], [2.19, 3.55, 39.18], [4.39, 7.35, 39.19], [4.39, 4.72, 36.93], [4.39, 2.26, 36.87], [2.2, 1.05, 36.91], [2.19, 6.08, 37.16], [4.39, 7.15, 34.97]], "relaxed_positions_A": [[2.2, 1.27, 7.14], [4.39, 2.54, 7.71], [0.0, 0.0, 9.51], [2.2, 1.27, 11.19], [0.0, 2.54, 12.1], [2.2, 1.27, 14.01], [0.0, 2.54, 14.95], [0.0, 0.0, 16.63], [2.2, 1.27, 18.32], [0.0, 2.54, 19.26], [2.2, 1.27, 21.16], [0.0, 2.54, 22.1], [0.0, 0.0, 23.79], [2.2, 1.27, 25.48], [0.0, 2.54, 26.41], [2.2, 1.27, 28.32], [4.4, 2.55, 29.18], [4.4, 0.24, 30.94], [2.2, 1.27, 32.91], [4.39, 2.86, 34.34], [4.4, 5.08, 7.14], [2.19, 6.35, 7.71], [2.2, 3.81, 9.51], [4.4, 5.08, 11.19], [2.2, 6.35, 12.1], [0.0, 5.08, 14.01], [2.2, 6.35, 14.95], [2.2, 3.81, 16.63], [0.0, 5.08, 18.32], [2.2, 6.35, 19.26], [0.0, 5.08, 21.16], [2.2, 6.35, 22.1], [2.2, 3.81, 23.79], [0.0, 5.08, 25.48], [2.2, 6.35, 26.41], [0.0, 5.08, 28.32], [2.2, 6.34, 29.31], [2.2, 3.54, 30.95], [4.4, 4.83, 32.57], [2.2, 6.26, 32.57], [2.19, 3.67, 56.9], [4.39, 4.93, 54.94], [4.39, 2.29, 55.18], [2.19, 0.88, 55.21], [2.19, 6.06, 54.77], [2.19, 3.51, 52.75], [4.39, 7.42, 52.77], [4.39, 2.29, 50.51], [4.39, 4.83, 50.51], [2.19, 6.09, 50.51], [2.19, 1.02, 50.51], [2.19, 3.56, 48.25], [4.39, 7.36, 48.25], [4.39, 4.83, 46.0], [4.39, 2.29, 46.0], [2.19, 1.02, 46.0], [2.19, 6.09, 46.0], [2.19, 3.56, 43.74], [4.39, 7.36, 43.74], [4.39, 2.29, 41.48], [4.39, 4.83, 41.48], [2.19, 6.09, 41.48], [2.19, 1.02, 41.48], [2.19, 3.56, 39.22], [4.39, 7.35, 39.24], [4.39, 4.72, 36.97], [4.39, 2.25, 36.88], [2.19, 1.06, 36.96], [2.19, 6.08, 37.17], [4.39, 7.16, 35.07]], "largest_force_eV_per_A": 0.075}, "notes_on_the_results": {"warnings": ["Alone, the slab of BaAgP has states deep in its gap, as a face that isn't fully reconstructed does. Its bare levels, the dipole and the work may therefore be far from a real surface's, and so may the line-up where the crystals hardly bond.", "In r²SCAN's narrower gaps the two crystals' bands overlap, so charge that passes between them may make the offsets too small."]}, "run_times": ["structure search with the learned potential PET-MAD and D3 (70 atoms): 124 s on 16 vCPUs (AMD EPYC).", "r²SCAN+rVV10 potentials and edges of a bulk crystal in our DFT code, 2 runs (5 to 6 atoms): 4 to 8 s each on 16 vCPUs (AMD EPYC).", "HSE06 band edges of a bulk crystal in our DFT code, 2 runs (5 to 6 atoms): 8 to 9 s each on 16 vCPUs (AMD EPYC).", "r²SCAN+rVV10 relaxation of a slab in our DFT code, 2 runs (40 to 70 atoms): 53 to 293 s each on 16 vCPUs (Intel Xeon).", "r²SCAN+rVV10 single point of a slab in our DFT code, 2 runs (30 to 70 atoms): 140 to 1,869 s each on 16 vCPUs (Intel Xeon).", "r²SCAN+rVV10 single point of a slab in our DFT code (40 atoms): 53 s on 16 vCPUs (Intel Xeon).", "r²SCAN+rVV10 relaxation of a slab in our DFT code (30 atoms): 102 s on 16 vCPUs (Intel Xeon)."]}